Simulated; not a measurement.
{"material": "Cmcm BaPd(111) on Fm-3m Cs₂TeCl₆(110)", "family": "metals on semiconductors and insulators", "design": {"substrate": "Cs2TeCl6", "film": "BaPd", "fit": 1}, "method": "Our DFT code. r²SCAN+rVV10 with PAW at 480 eV and a dipole correction, on two stoichiometric slabs that meet at one interface, in vacuum. A metal's slab is about 12 Å thick, and another's about 18 to 22 Å, or less in the densest crystals. The learned potential PET-MAD, with D3, thins the strained film, relaxes each slab's far face, and searches the placings of a few stored endings. It moves a magnetic metal, and some other magnets, only as a whole, and those thin as a usual metal does. For up to three pairs of endings, DFT then relaxes up to 6 Å on each side of the interface, with the rest of the film rigid, and the same atoms of each slab alone. The values are those of the pair with the highest work of separation less the cost of its two cuts, which is the potential's less what the bare slabs gain in DFT. Band edges are the unstrained bulk crystals' in HSE06, plus spin–orbit shifts from r²SCAN in VASP where an element is as heavy as Cu (in a magnet, only with Se, Br, Te or I). They are lined up by the atoms' potentials in each slab's middle, and followed to the interface along any field there. Where a metal's carriers enter r²SCAN's own bands, they are read just behind the relaxed atoms. The crystals were relaxed once beforehand in VASP's r²SCAN+rVV10, and PET-MAD ranked their faces.", "check_against_measurements": {"summary": "The barriers were compared with published measurements on 249 pairs, whatever face was measured and with a pair's two barriers related by its measured gap, and were 0.45 eV off for electrons and 0.53 for holes (root mean square), with the largest misses on wide gaps. Their differences between two substrates under one metal beat predicting none, though for electrons only narrowly without the gaps of over 5 eV, but those between two metals on one substrate didn't: they were 0.44 eV off against 0.38, though 70% of those measured at 0.2 eV or more had the right sign. The works were compared with those of 62 pairs, mostly from liquid drops on ceramics or glass and then raised by 28% (the median by which the solid metals' calculated surface energies exceed their liquids' measured surface tensions), and were 0.76 J/m² too high on average, most of all on nitrides, SiC and diamond, and their differences were worse than predicting none (1.04 against 0.54 J/m²). The dipole is unchecked. Where two metals' barriers were calculated to differ by 0.65 eV or more, the measured difference was typically a third of that, so a ranking of metals is the calculation's, and may not hold in real contacts. The 25 electron barriers that were calculated at 0.6 eV or less, with 1.5 eV or more for holes, were 0.5 eV too low on average. About a fifth of the library was added after this comparison: most of its magnets, ordered alloys and semimetals, every crystal of over 24 atoms, and those with Pr, Nd or a noble gas. Eleven electron barriers with those metals, seven of them Cr's, were then 0.77 eV off, or 0.43 without Cr on BN, which was 2.2 eV too low. Three more were stopped unfinished.", "properties": {"electron barrier": {"bar": "missed, with an error in a change of substrate of 0.63 eV, against a bar of 0.40 and 1.31 for predicting no change", "least_change_taken_as_resolved": "0.65 eV"}, "hole barrier": {"bar": "missed, with an error in a change of substrate of 0.80 eV, against a bar of 0.40 and 1.71 for predicting no change", "least_change_taken_as_resolved": "0.8 eV"}}, "failed": {"a barrier's change between two metals on one substrate": "an error of 0.44 eV, against a bar of 0.40 and 0.38 for predicting no change", "work of separation": "an error in a change of 1.04 J/m², against a bar of 0.45 and 0.54 for predicting no change"}}, "known_limit": "Against measurements of liquid metals on crystals with a gap, this method's works of separation did worse than predicting no change. They are those of ideal, clean faces, and can be many times the measured ones, above all on diamond, SiC and nitrides. Our DFT code often warns that a k-mesh, which is shifted off Γ, lacks the crystal's symmetry. For 107 bulk crystals with that warning, the HSE06 gaps were within 0.1 eV of VASP's. Its effect on the slabs is untested.", "no_result": "In the learned potential PET-MAD the two crystals' atoms mix at once, so the search found no abrupt interface.", "run_times": ["HSE06 band edges of a bulk crystal in our DFT code (9 atoms): 10 s on 16 vCPUs (AMD EPYC).", "r²SCAN+rVV10 potentials and edges of a bulk crystal in our DFT code (9 atoms): 7 s on 16 vCPUs (AMD EPYC)."]}